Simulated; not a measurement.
{"property": "binding of a point defect to a dislocation", "host": "W", "host_structure": "bcc", "dislocation": "1/2⟨111⟩ 71° mixed dislocation", "burgers_vector": "1/2⟨111⟩, 2.73 Å long", "line": "⟨111⟩", "glide_plane": "{110}", "defect": "interstitial H", "series": ["Interstitials at the 1/2⟨111⟩ 71° mixed dislocation in W, by defect", "Interstitial H at the dislocations of W, by dislocation", "Interstitial H at the 1/2⟨111⟩ 71° mixed dislocation in bcc elements, by host"], "definition": "The defect's energy in the perfect crystal less that at its best place found at the core, each over the same cell without it, so that a positive value means attraction. The defect is defined by the atoms added and removed, and may take any shape.", "cell": "A periodic cell of 609 atoms, 8.2 Å long along the line, has two straight dislocations of opposite sign. Each lies 22 Å from the nearest other, and the cell was strained to cancel its mean normal stresses across the line, which leaves shear stresses of up to 0.9 GPa. One dislocation takes the defect.", "method": "Plane-wave PAW DFT in our DFT code, at 0 K, with no vibrations or spin–orbit coupling. Every run has a cutoff of 330 eV (the middle of its fade, and below the program's default for many elements), with our DFT code's larger frozen core for W, and Gaussian smearing of 0.25 eV. PBEsol relaxed the structures, at its own lattice. The values in r²SCAN and RPBE are single points on those, scaled to each one's own volume. Each supercell's energy follows our DFT code's search for lower electronic states, magnetic ones included. The reference is a perfect supercell of 216 atoms with the same length along the line. Forces are under 0.02 eV/Å, with the atoms over 11 Å across the line from the defect held, on a 1×1×2 k-mesh that is shifted by a quarter step. Half-shifted meshes of 2×2×8 and 3×3×8 in the two cells, run from the same moments with no new search, change PBEsol's binding by -0.03 eV, which is added to each method's value. They also decide between places within 0.08 eV.", "search": "At the core the learned potential PET-MAD made 88 relaxations, from unlike hollows and other places and from random leaps. DFT relaxed 4 structures: the lowest of those. The perfect crystal was searched likewise, with 1 in DFT.", "known_errors": "This kind of calculation narrowly missed its check against measurements. r²SCAN gave 9 of 13 bindings within a factor of 1.5 (median error 18%), while H in Al, N in Fe, O in Ta and Ag in Al were 36 to 70% too weak. Differences between like cases had 13 of 16 signs right, but a median error of 53%, where 50% was allowed. That covers only the hosts Al, Fe, Ni, Cu, Ag, Ta and W. In a test with embedded-atom potentials, this cell bound a vacancy 9% more strongly in W and 9% more strongly in Fe than a cell over twice as wide. In 5 DFT repeats, a line at least half as long again changed the binding by 0.015 eV (3%) on average. In 11 random cases, a search twice as wide and from another seed changed none by over 0.03 eV (3%). On nine bindings in Al, Cu, Mo and W, eight of them in smaller cells, r²SCAN in VASP differed by 0.012 eV (2%) on average, and by at most 0.035 eV (9%). On 27 in Al, Nb and Ta it differed by 0.029 eV (4%) on average, and most for Fe, whose moments differed too: by 0.12 eV (14%) in Ta, and by 0.23 eV in Nb, where our DFT code found no binding. In 58 tests of r²SCAN, PBEsol and RPBE on small cells, these settings gave forces within 0.5% of those at 600 eV with the default cores.", "binding_energy_eV": {"PBEsol": 0.9, "r²SCAN": 0.9, "RPBE": 0.84}, "agreement": "All find attraction. They span 0.06 eV, or 7% of their mean size.", "by_place": {"about": "PBEsol's binding at each unlike place that it relaxed, on the relaxations' mesh, plus the finer meshes' change of the best place's binding. So the other rows can be 0.1 eV off.", "columns": ["x from the core's middle (Å)", "y", "the clean site's volume (% over the crystal's)", "nearest atoms", "binding (eV)"], "rows": [[-0.3, 2.1, 9.0, "4 W at 1.94–2.08 Å", 0.9], [-0.4, 1.3, 7.0, "4 W at 1.96–2.21 Å", 0.85], [0.0, 1.0, 7.5, "4 W at 1.98–2.05 Å", 0.83]]}, "structures_in_PBEsol": {"about": "Of the main states. Atoms are given in Å from the guest, with z along the line, and at the core y normal to {110}. The crystal's nearest neighbours are 2.73 Å apart. An interstitial's clean site is the six nearest atoms of the clean cell. A Löwdin charge depends on its basis, and suits only a comparison of the two places.", "clean_core": {"atoms_unlike_the_crystal's_by_common_neighbour_analysis_in_2.73_ang_of_line": {"other": 4}}, "at_the_core": {"ang_from_the_core's_middle": 2.2, "side": "away from the extra half-plane (stretched)", "clean_site's_Voronoi_volume_percent_over_the_crystal's": 9.0, "nearest_atoms": "4 W at 1.94–2.08 Å", "host_atoms_that_moved_over_0.3_bonds": 0, "Lowdin_charge_e": -0.14, "moment_added_to_the_cell_muB": 0.0, "atoms": ["H 0.00 0.00 0.00", "W -1.42 -0.25 1.29", "W 0.31 1.84 0.53", "W -1.40 -0.25 -1.48", "W 2.05 -0.25 -0.21", "W -0.88 -2.64 0.09", "W 0.31 1.85 -2.22", "W 1.45 -2.62 0.97", "W 1.98 -0.24 2.53", "W -2.53 1.98 -0.50", "W 1.45 -2.61 -1.76", "W 1.96 -0.23 -2.95", "W 0.29 1.83 3.26", "W -0.87 -2.63 -2.64", "W 3.12 1.99 -1.18", "W -2.53 1.98 2.23", "W -0.87 -2.63 2.82", "W 3.12 1.98 1.56"]}, "in_the_perfect_crystal": {"nearest_atoms": "4 W at 1.83 Å", "host_atoms_that_moved_over_0.3_bonds": 0, "Lowdin_charge_e": -0.12, "moment_added_to_the_cell_muB": 0.0, "atoms": ["H 0.00 0.00 0.00", "W 0.33 -1.73 0.47", "W 1.67 0.58 -0.47", "W -1.01 0.58 1.41", "W -1.01 0.58 -1.41", "W 1.61 0.56 2.28", "W 0.32 -1.68 -2.29", "W 0.32 2.81 0.45", "W -2.27 -1.68 -0.46", "W 2.90 -1.67 1.36", "W 0.31 -1.67 3.19", "W 2.90 -1.68 -1.37", "W 1.60 0.56 -3.19", "W -2.26 -1.68 2.28", "W 0.32 2.80 -2.28", "W -3.56 0.56 0.45", "W -2.27 2.80 -0.45"]}}, "run_times": ["PBEsol relaxation of the host alone in the dipole's cell, with a search for lower electronic states, in our DFT code (609 atoms): 134 s on one H200.", "a search of a defect's sites and shapes, with the learned potential PET-MAD, 2 runs (216 to 609 atoms): 137 to 179 s each on 16 vCPUs (AMD EPYC, Intel Xeon).", "PBEsol relaxation of the defect in the dipole's cell, with a search for lower electronic states, in our DFT code, 4 runs (610 atoms): 123 to 130 s each on one H100.", "PBEsol single point of the host alone in the dipole's cell, on a finer mesh, in our DFT code (609 atoms): 82 s on one H100.", "PBEsol single point of the defect in the dipole's cell, on a finer mesh, in our DFT code, 3 runs (610 atoms): 85 to 87 s each on one H100.", "r²SCAN single point of the defect in the dipole's cell, with a search for lower electronic states, in our DFT code (610 atoms): 192 s on one H100.", "r²SCAN single point of the host alone in the dipole's cell, with a search for lower electronic states, in our DFT code (609 atoms): 190 s on one H200.", "RPBE single point of the defect in the dipole's cell, with a search for lower electronic states, in our DFT code (610 atoms): 104 s on one H100.", "RPBE single point of the host alone in the dipole's cell, with a search for lower electronic states, in our DFT code (609 atoms): 99 s on one H100.", "PBEsol relaxation of the host alone in the perfect supercell, with a search for lower electronic states, in our DFT code (216 atoms): 1,036 s on 8 vCPUs (AMD EPYC).", "PBEsol relaxation of the defect in the perfect supercell, with a search for lower electronic states, in our DFT code (217 atoms): 868 s on 8 vCPUs (AMD EPYC).", "PBEsol single point of the host alone in the perfect supercell, on a finer mesh, in our DFT code (216 atoms): 25 s on one H200.", "PBEsol single point of the defect in the perfect supercell, on a finer mesh, in our DFT code (217 atoms): 25 s on one H100.", "r²SCAN single point of the defect in the perfect supercell, with a search for lower electronic states, in our DFT code (217 atoms): 1,458 s on 8 vCPUs (AMD EPYC).", "r²SCAN single point of the host alone in the perfect supercell, with a search for lower electronic states, in our DFT code (216 atoms): 1,299 s on 8 vCPUs (AMD EPYC).", "RPBE single point of the defect in the perfect supercell, with a search for lower electronic states, in our DFT code (217 atoms): 858 s on 8 vCPUs (AMD EPYC).", "RPBE single point of the host alone in the perfect supercell, with a search for lower electronic states, in our DFT code (216 atoms): 767 s on 8 vCPUs (AMD EPYC)."]}